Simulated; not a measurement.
{"property": "how strain changes a point defect's energies", "host": "zinc-blende GaAs", "formula": "GaAs", "defect": "an interstitial Co", "symbol": "Co_i", "method": "Plane-wave PAW DFT, in a supercell of 256 sites with one k-point away from Γ, Gaussian smearing of 0.01 eV and no symmetry, at 0 K and without vibrations, dispersion or spin–orbit coupling. Each charge starts from its own lowest site, structure and spin, which a search of many sites, rebonded shapes and random moves had found in r²SCAN and HSE06, without strain. HSE06 relaxed the atoms to 0.005 eV/Å without strain, and to 0.01 at each strain of the series. DD-r²SCAN and r²SCAN each moved the atoms again, without strain. Each method has its own lattice and elastic constants, and its cutoff's middle is 390 eV in HSE06, 570 eV in DD-r²SCAN and 570 eV in r²SCAN. DD-r²SCAN is a dielectric-dependent global hybrid on r²SCAN, whose 8.6% of exact exchange is the inverse of r²SCAN's optical permittivity. G₀W₀ gives only the slope of the host's gap, on r²SCAN's orbitals and lattice and among 6×6×6 k-points, and warned that its gap or screening isn't converged. Each relaxed cell was searched for lower electronic states, with an open shell's net spin held. A strained one starts from the unstrained structure and magnetic order, so another form may come lower under strain. Dipoles come from the stress less the perfect supercell's, averaged over the defect's own symmetry. Charged formation energies have Kumagai and Oba's correction, with r²SCAN's static permittivity and its slope in the strain. Their dipoles take the band edge's own slope, in place of the program's estimated offset.", "known_error": "Against measurements, and as a share of their mean size, HSE06 missed the volumes of 12 dopants in Si, Ge, GaAs and diamond by 20% on average, the pressure shifts of 16 levels in Si, Ge, GaAs and InP by 19%, and the traceless dipoles of 6 defects in Si and diamond by 26%, with every clear sign right. Most of those levels' shifts are largely the band's own. No other host was checked, and so no oxide or nitride.", "definitions": "Strain and stress are positive in tension. The conventional cell's a lies along x and its b in the plane of x and y, and tensors are listed as xx, yy, zz, yz, xz and xy. The elastic dipole is minus the formation energy's slope in the strain, with the atoms' chemical potentials fixed. The relaxation volume is that energy's slope in the pressure, where 1 Å³ is 6.24 meV/GPa. It's the crystal's change of volume at a fixed number of sites. An atom's listed neighbours are only its nearest, and may leave out bonds that are over about a tenth longer. A charged defect's values depend on where its electrons go, and have the Fermi level tied to the valence band's top unless they name the conduction band. Where a strain splits either edge, dipoles and slopes take its mean, while the series takes the highest valence state and the lowest conduction one. Under biaxial strain the crystal is a film on the named plane with a free face, and under uniaxial stress a bar along the named direction with free sides, both by linear elasticity.", "notes": [], "host_crystal": {"space_group": "F-43m", "a_b_c_Å": {"HSE06": [5.684, 5.684, 5.684], "DD-r²SCAN": [5.658, 5.658, 5.658], "r²SCAN": [5.668, 5.668, 5.668]}, "volume_per_atom_Å3": {"HSE06": 22.95, "DD-r²SCAN": 22.64, "r²SCAN": 22.76}, "bulk_modulus_GPa": {"HSE06": 72, "DD-r²SCAN": 75, "r²SCAN": 72}, "elastic_constants_in_HSE06_GPa": {"C11": 117, "C12": 50, "C44": 60}, "band_gap_eV": {"HSE06": 1.28, "DD-r²SCAN": 1.4, "r²SCAN": 0.96}, "gap_under_pressure_meV_per_GPa": {"HSE06": 117.0, "DD-r²SCAN": 113.3, "r²SCAN": 110.7, "G₀W₀": 123.9}, "dipole_to_add_per_unit_charge_for_the_conduction_band_in_HSE06_eV": [8.4, 8.4, 8.4, 0.0, 0.0, 0.0]}, "states": [{"charge": 1, "net_spin_μB": 2, "structure_in_HSE06": {"point_group_within_0.04_Å": "-43m", "in_words": "One Co lies between the sites, with 4 Ga at 2.57 Å and 6 As at 2.84 Å. The largest moments, in μB, are 1.86 on Co.", "nearest_atoms_Å": ["Co 0.00 0.00 0.00", "Ga 1.49 -1.49 1.49", "Ga -1.49 1.49 1.49", "Ga -1.49 -1.49 -1.49", "Ga 1.49 1.49 -1.49", "As -2.84 0.00 0.00", "As 0.00 -2.84 0.00", "As 2.84 0.00 0.00", "As 0.00 2.84 0.00", "As 0.00 0.00 2.84", "As 0.00 0.00 -2.84"]}, "Bader_charges_and_volumes_in_HSE06": "Co +0.40 e and 13.5 Å³; the perfect host's As -0.82 e and 29.4 Å³; the perfect host's Ga +0.82 e and 16.5 Å³", "elastic_dipole_eV": {"HSE06": [3.2, 3.2, 3.2, 0.0, 0.0, 0.0], "DD-r²SCAN": [3.2, 3.2, 3.2, 0.0, 0.0, 0.0], "r²SCAN": [3.0, 3.0, 3.0, 0.0, 0.0, 0.0]}, "relaxation_volume_Å3": {"HSE06": 7.0, "DD-r²SCAN": 6.9, "r²SCAN": 6.7}, "relaxation_volume_with_the_Fermi_level_at_the_conduction_band_Å3": {"HSE06": 25.8, "DD-r²SCAN": 25.1, "r²SCAN": 24.4}, "slopes_of_the_formation_energy": {"meV_per_%_of_biaxial_strain": {"(0 0 1)": {"HSE06": -36, "DD-r²SCAN": -37, "r²SCAN": -34}}, "meV_per_%_of_strain_under_uniaxial_stress": {"[1 1 0]": {"HSE06": -18, "DD-r²SCAN": -18, "r²SCAN": -17}}}}], "agreement_of_the_methods": "Each of the defect's volumes and slopes has 3 methods. Of the 4 that aren't close to zero, they agree on every sign, and their range is a median 6% of the largest size.", "series_in_HSE06": {"hydrostatic_pressure": {"volume_change_%": [-1.5, 0.0, 1.5], "pressure_GPa": [1.12, 0.0, -1.04], "band_gap_eV": [1.413, 1.285, 1.158], "charge_+1": {"change_in_formation_energy_meV": [48, 0, -45], "the_same_at_the_conduction_band_meV": [176, 0, -171], "mean_distance_from_Co_to_its_4_nearest_Ga_Å": [2.564, 2.573, 2.582]}}, "biaxial_strain_on_(0 0 1)": {"strain_%": [-2.0, -1.0, 0.0, 1.0, 2.0], "stress_GPa": [-2.67, -1.29, 0.0, 1.2, 2.32], "volume_change_per_unit_strain": 1.15, "band_gap_eV": [1.392, 1.342, 1.285, 1.114, 0.947], "rise_of_the_valence_top_beyond_its_mean_slope_meV": [82, 39, 0, 72, 141], "what_spin–orbit_coupling_would_add_to_that_rise_meV": [1, 1, 0, -29, -48], "charge_+1": {"change_in_formation_energy_meV": [151, 74, 0, 35, 64], "the_same_at_the_conduction_band_meV": [258, 131, 0, -136, -273], "mean_distance_from_Co_to_its_4_nearest_Ga_Å": [2.559, 2.566, 2.573, 2.581, 2.588]}}, "uniaxial_stress_along_[1 1 0]": {"strain_%": [-1.0, 0.0, 1.0], "stress_GPa": [-1.25, 0.0, 1.19], "volume_change_per_unit_strain": 0.56, "band_gap_eV": [1.27, 1.285, 1.2], "rise_of_the_valence_top_beyond_its_mean_slope_meV": [59, 0, 34], "what_spin–orbit_coupling_would_add_to_that_rise_meV": [-24, 0, -7], "charge_+1": {"change_in_formation_energy_meV": [77, 0, 16], "the_same_at_the_conduction_band_meV": [62, 0, -68], "mean_distance_from_Co_to_its_4_nearest_Ga_Å": [2.57, 2.573, 2.577]}}}, "run_times": ["HSE06 relaxation and search for lower states of the perfect supercell, in the DFT code (256 atoms): 90 s on one H200.", "HSE06 relaxation and search for lower states, in the DFT code (257 atoms): 118 s on one H100.", "HSE06 relaxations and searches for lower states under strain of the perfect supercell, in the DFT code, 3 runs (256 atoms): 169 to 311 s each on one H200.", "HSE06 relaxations and searches for lower states under strain, in the DFT code (257 atoms): 842 s on one H100.", "DD-r²SCAN relaxation and search for lower states of the perfect supercell, in the DFT code (256 atoms): 180 s on one H100.", "DD-r²SCAN relaxation and search for lower states, in the DFT code (257 atoms): 208 s on one H100.", "r²SCAN relaxation and search for lower states of the perfect supercell, in the DFT code (256 atoms): 332 s on 32 vCPUs (AMD EPYC).", "r²SCAN relaxation and search for lower states, in the DFT code (257 atoms): 1,021 s on 32 vCPUs (AMD EPYC)."]}